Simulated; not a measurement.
{"material": "P-6m2 NbN(10-12) on P3₁21 Te(10-10)", "family": "metals on semiconductors and insulators", "design": {"substrate": "Te", "film": "NbN P-6m2", "fit": 1}, "method": "One abrupt interface between two stoichiometric slabs in vacuum, at 0 K, with the film strained to the substrate. Each crystal was relaxed beforehand in r²SCAN+rVV10 in VASP. The learned potential PET-MAD ranked its faces and endings, and with D3 chose the arrangement, and but for a ferromagnet set the film's thinning and inner displacements and each slab's far face, which DFT holds as they are. r²SCAN+rVV10 in our DFT code (PAW, 480 eV, dipole correction) relaxed up to 6 Å on each side of the interface, and the same atoms of each slab alone, for up to three pairs of endings. The values are those of the pair with the highest work of separation less what its two cuts cost in the potential. Band edges are those of the unstrained bulk crystals in HSE06, plus any spin–orbit shift from r²SCAN in VASP, lined up by the atoms' potentials in each slab's middle, and followed to the interface along any field there.", "check_against_measurements": {"summary": "The barriers were compared with published measurements on 249 pairs, whatever face was measured and with a pair's two barriers related by its measured gap, and were 0.45 eV off for electrons and 0.53 for holes (root mean square), with the largest misses on wide gaps. Their differences between two substrates under one metal beat predicting none, though for electrons only narrowly without the gaps of over 5 eV, but those between two metals on one substrate didn't: they were 0.44 eV off against 0.38, though 70% of those measured at 0.2 eV or more had the right sign. The works were compared with those of 62 pairs, mostly from liquid drops on ceramics or glass and then raised by 28% (the median by which the solid metals' calculated surface energies exceed their liquids' measured surface tensions), and were 0.76 J/m² too high on average, most of all on nitrides, SiC and diamond, and their differences were worse than predicting none (1.04 against 0.54 J/m²). The dipole is unchecked. Where two metals' barriers were calculated to differ by 0.65 eV or more, the measured difference was typically a third of that, so a ranking of metals is the calculation's, and may not hold in real contacts. The 25 electron barriers that were calculated at 0.6 eV or less, with 1.5 eV or more for holes, were 0.5 eV too low on average. About a fifth of the library was added after this comparison: most of its magnets, ordered alloys and semimetals, every crystal of over 24 atoms, and those with Pr, Nd or a noble gas. Eleven electron barriers with those metals, seven of them Cr's, were then 0.77 eV off, or 0.43 without Cr on BN, which was 2.2 eV too low. Three more were stopped unfinished.", "properties": {"electron barrier": {"bar": "missed, with an error in a change of substrate of 0.63 eV, against a bar of 0.40 and 1.31 for predicting no change", "least_change_taken_as_resolved": "0.65 eV"}, "hole barrier": {"bar": "missed, with an error in a change of substrate of 0.80 eV, against a bar of 0.40 and 1.71 for predicting no change", "least_change_taken_as_resolved": "0.8 eV"}}, "failed": {"a barrier's change between two metals on one substrate": "an error of 0.44 eV, against a bar of 0.40 and 0.38 for predicting no change", "work of separation": "an error in a change of 1.04 J/m², against a bar of 0.45 and 0.54 for predicting no change"}}, "known_limit": "Against measurements of liquid metals on crystals with a gap, this method's works of separation did worse than predicting no change. They are those of ideal, clean faces, and can be many times the measured ones, above all on diamond, SiC and nitrides.", "warnings": ["Nothing tests whether the two crystals would react, or whether this interface could be grown. Other faces, endings or oxygen contents can give very different values."], "caution": "Some of these results are doubtful; see the notes after them.", "substrate": {"formula": "Te", "space_group": "P3_121", "lattice_lengths_A": [4.467, 4.467, 5.95], "face": "(10-10)", "cells_in_the_ending": 1, "outer_planes_before_relaxing": "Te, Te at 1.0 Å, Te at 2.1 Å", "hse06_gap_eV": 0.41, "spin_orbit_coupling_included": true, "bare_ionisation_energy_eV": 4.7, "bare_electron_affinity_eV": 4.29}, "film": {"formula": "NbN", "space_group": "P-6m2", "lattice_lengths_A": [2.948, 2.948, 2.873], "face": "(10-12)", "cells_in_the_ending": 1, "outer_planes_before_relaxing": "Nb, N at 0.8 Å, Nb at 1.3 Å, N at 2.1 Å", "bare_work_function_eV": 4.04}, "fit": "3 cells of NbN(10-12) on 2 of Te(10-10), with [10-1-1] along [0001], in 53.2 Å² and 96 atoms; the film is strained by +1.6% and +1.0% in the plane and −0.5% along its normal", "values": {"electron_barrier_eV": 0.1, "hole_barrier_eV": 0.31, "work_of_separation_J_per_m2": 3.11, "shortest_distance_across_A": 2.72, "interface_dipole_eV": -0.36}, "standard_errors": {"electron_barrier_eV": 0.2, "hole_barrier_eV": 0.2}, "definitions": {"electron_barrier_eV": "The substrate's conduction edge less the Fermi level.", "hole_barrier_eV": "The Fermi level less the substrate's valence edge.", "work_of_separation_J_per_m2": "The energy to part the interface into two relaxed slabs, with the film still strained.", "shortest_distance_across_A": "The shortest distance between an atom of the substrate and one of the film.", "interface_dipole_eV": "How far joining raises the film's levels against the substrate's, from where a common vacuum level puts them.", "standard_errors": "Rough allowances for tied endings, a field in a slab or charge in r²SCAN's bands. They aren't statistical, and leave out the method's own error."}, "search": ["the learned potential PET-MAD, with D3's dispersion, relaxed 32 placings of 2 pairs of endings, and has a work of separation of 3.35 J/m² for this one", "Te ends, before relaxing and in one cell of its face, in Te, Te at 1.0 Å, Te at 2.1 Å", "NbN ends, before relaxing and in one cell of its face, in Nb, N at 0.8 Å, Nb at 1.3 Å, N at 2.1 Å"], "other_endings": [], "bonding": "shortest distance across 2.72 Å (Nb–Te, the film's atom first); contacts within 1.17 times their covalent radii and 0.7 Å of both atoms' shortest: Nb–Te 22.6 per nm² at 2.72–3.04 Å", "structure": {"cell_A": [[0.0, 5.95, 0.0], [-8.933, 0.0, 0.0], [0.0, 0.0, 48.0]], "symbols": "Te Te Te Te Te Te Te Te Te Te Te Te Te Te Te Te Te Te Te Te Te Te Te Te Te Te Te Te Te Te Te Te Te Te Te Te N Nb N Nb N Nb N Nb N Nb N Nb N Nb N Nb N Nb N Nb N Nb N Nb N Nb N Nb N Nb N Nb N Nb N Nb N Nb N Nb N Nb N Nb N Nb N Nb N Nb N Nb N Nb N Nb N Nb N Nb", "substrate_atoms": 36, "positions_from_the_learned_potential_A": [[-1.72, 5.84, 6.62], [-3.4, 1.9, 7.53], [-1.65, 3.88, 8.64], [-3.89, 5.94, 10.54], [-1.18, 1.98, 11.55], [-3.87, 3.97, 12.58], [-1.64, 0.0, 14.39], [-3.42, 1.98, 15.42], [-1.64, 3.97, 16.45], [-3.87, 0.0, 18.26], [-1.18, 1.98, 19.29], [-3.87, 3.97, 20.31], [-1.64, 0.0, 22.13], [-3.42, 1.98, 23.16], [-1.7, 4.05, 24.22], [-6.93, 1.67, 27.04], [-3.98, 1.14, 27.09], [-5.71, 4.24, 28.36], [-6.18, 5.84, 6.62], [-7.86, 1.9, 7.53], [-6.12, 3.88, 8.64], [-8.36, 5.94, 10.54], [-5.65, 1.98, 11.55], [-8.34, 3.97, 12.58], [-6.11, 0.0, 14.39], [-7.88, 1.98, 15.42], [-6.11, 3.97, 16.45], [-8.34, 0.0, 18.26], [-5.65, 1.98, 19.29], [-8.34, 3.97, 20.31], [-6.11, 0.0, 22.13], [-7.88, 1.98, 23.16], [-6.09, 3.96, 24.16], [-8.4, 5.24, 25.99], [-1.03, 1.56, 27.01], [-2.26, 4.21, 28.37], [-5.48, 3.38, 41.38], [-3.98, 4.39, 40.66], [-3.99, 0.57, 40.18], [-2.5, 2.0, 39.58], [-5.47, 4.3, 38.94], [-3.99, 5.77, 38.19], [-3.99, 2.02, 37.83], [-2.5, 3.48, 36.98], [-5.48, 5.72, 36.52], [-3.99, 1.23, 35.72], [-3.99, 3.45, 35.31], [-2.5, 4.91, 34.48], [-5.47, 1.2, 34.06], [-3.99, 2.67, 33.19], [-3.99, 4.86, 32.81], [-2.5, 0.4, 32.0], [-5.48, 2.62, 31.51], [-3.99, 4.1, 30.64], [-3.99, 0.36, 30.47], [-2.48, 1.62, 29.48], [-8.45, 3.38, 41.38], [-6.96, 4.39, 40.66], [-6.96, 0.57, 40.18], [-5.47, 2.0, 39.58], [-8.45, 4.3, 38.94], [-6.96, 5.77, 38.19], [-6.97, 2.02, 37.83], [-5.48, 3.48, 36.98], [-8.46, 5.72, 36.52], [-6.97, 1.23, 35.72], [-6.97, 3.45, 35.31], [-5.47, 4.91, 34.48], [-8.46, 1.2, 34.08], [-6.96, 2.67, 33.22], [-6.96, 4.87, 32.84], [-5.48, 0.39, 32.0], [-8.46, 2.62, 31.57], [-7.02, 4.11, 30.73], [-7.01, 0.37, 30.46], [-5.49, 1.63, 29.49], [-2.5, 3.38, 41.38], [-1.01, 4.39, 40.66], [-1.01, 0.57, 40.18], [-8.45, 2.0, 39.58], [-2.5, 4.3, 38.94], [-1.01, 5.77, 38.19], [-1.01, 2.02, 37.83], [-8.45, 3.48, 36.98], [-2.5, 5.72, 36.52], [-1.01, 1.23, 35.72], [-1.01, 3.45, 35.31], [-8.46, 4.91, 34.49], [-2.5, 1.2, 34.06], [-1.02, 2.67, 33.21], [-1.02, 4.87, 32.84], [-8.45, 0.4, 32.01], [-2.5, 2.62, 31.51], [-0.96, 4.11, 30.73], [-0.97, 0.37, 30.46], [-8.45, 1.74, 29.51]], "relaxed_positions_A": [[-1.72, 5.84, 6.62], [-3.4, 1.9, 7.53], [-1.65, 3.88, 8.64], [-3.89, 5.94, 10.54], [-1.18, 1.98, 11.55], [-3.87, 3.97, 12.58], [-1.64, 0.0, 14.39], [-3.42, 1.98, 15.42], [-1.64, 3.97, 16.45], [-3.87, 0.0, 18.26], [-1.18, 1.98, 19.29], [-3.87, 3.97, 20.31], [-1.64, 0.0, 22.13], [-3.42, 1.98, 23.16], [-1.7, 4.03, 24.18], [-6.89, 1.64, 27.02], [-3.99, 1.09, 27.01], [-5.74, 4.17, 28.4], [-6.18, 5.84, 6.62], [-7.86, 1.9, 7.53], [-6.12, 3.88, 8.64], [-8.36, 5.94, 10.54], [-5.65, 1.98, 11.55], [-8.34, 3.97, 12.58], [-6.11, 0.0, 14.39], [-7.88, 1.98, 15.42], [-6.11, 3.97, 16.45], [-8.34, 0.0, 18.26], [-5.65, 1.98, 19.29], [-8.34, 3.97, 20.31], [-6.11, 0.0, 22.13], [-7.88, 1.98, 23.16], [-6.09, 3.96, 24.14], [-8.45, 5.29, 26.1], [-1.05, 1.58, 27.02], [-2.29, 4.16, 28.42], [-5.48, 3.37, 41.44], [-3.99, 4.38, 40.72], [-3.99, 0.56, 40.23], [-2.5, 1.99, 39.64], [-5.48, 4.29, 39.0], [-3.99, 5.76, 38.24], [-3.99, 2.01, 37.89], [-2.5, 3.47, 37.04], [-5.48, 5.71, 36.58], [-3.99, 1.22, 35.78], [-3.99, 3.44, 35.37], [-2.51, 4.9, 34.54], [-5.48, 1.19, 34.11], [-3.99, 2.66, 33.26], [-3.99, 4.85, 32.87], [-2.5, 0.38, 32.07], [-5.49, 2.6, 31.56], [-3.99, 4.09, 30.7], [-3.99, 0.35, 30.53], [-2.5, 1.59, 29.57], [-8.46, 3.37, 41.44], [-6.97, 4.38, 40.72], [-6.97, 0.56, 40.23], [-5.48, 1.99, 39.64], [-8.46, 4.29, 39.0], [-6.97, 5.76, 38.24], [-6.97, 2.01, 37.89], [-5.48, 3.47, 37.04], [-8.46, 5.71, 36.58], [-6.97, 1.22, 35.78], [-6.97, 3.44, 35.37], [-5.48, 4.9, 34.54], [-8.46, 1.18, 34.13], [-6.97, 2.65, 33.29], [-6.97, 4.86, 32.9], [-5.48, 0.38, 32.08], [-8.46, 2.59, 31.63], [-7.03, 4.09, 30.79], [-7.0, 0.37, 30.53], [-5.48, 1.6, 29.58], [-2.5, 3.37, 41.44], [-1.01, 4.38, 40.72], [-1.01, 0.56, 40.23], [-8.45, 1.99, 39.64], [-2.5, 4.29, 39.0], [-1.01, 5.76, 38.24], [-1.01, 2.01, 37.89], [-8.46, 3.47, 37.04], [-2.5, 5.71, 36.58], [-1.01, 1.22, 35.78], [-1.01, 3.44, 35.37], [-8.46, 4.9, 34.55], [-2.51, 1.19, 34.11], [-1.02, 2.66, 33.29], [-1.02, 4.86, 32.9], [-8.46, 0.4, 32.09], [-2.49, 2.6, 31.55], [-0.96, 4.09, 30.79], [-0.98, 0.37, 30.53], [-8.45, 1.76, 29.64]], "largest_force_eV_per_A": 0.035}, "notes_on_the_results": {"warnings": ["The Fermi level has reached r²SCAN's own conduction band, whose carriers hold it back, so the barriers are less sure. The edges are read just behind the relaxed atoms.", "The interface has rearranged, moving an atom of Te in Te by 4.4 Å. The work includes that, and another search could end elsewhere."]}, "run_times": ["structure search with the learned potential PET-MAD and D3 (96 atoms): 254 s on 16 vCPUs (AMD EPYC).", "r²SCAN+rVV10 potentials and edges of a bulk crystal in our DFT code (3 atoms): 4 s on 16 vCPUs (AMD EPYC).", "HSE06 band edges of a bulk crystal in our DFT code (3 atoms): 7 s on 16 vCPUs (AMD EPYC).", "r²SCAN+rVV10 relaxation of a slab in our DFT code, 3 runs (36 to 96 atoms): 52 to 287 s each on 16 vCPUs (AMD EPYC).", "r²SCAN+rVV10 single point of a slab in our DFT code, 3 runs (36 to 96 atoms): 48 to 208 s each on 16 vCPUs (AMD EPYC, Intel Xeon)."]}